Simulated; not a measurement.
{"series": "Ru at the grain boundaries of Mo (bcc)", "what_changes": "the boundary", "about": "These values are gathered from the members' own records, and the series may have further members that aren't given here. A pair of members is compared in the methods that have both. The methods disagree on it if two put it in opposite orders, each by more than any stated margin, and it's otherwise too close to tell if one is within that margin. Signs are counted likewise. A percentage is null where the mean size is within the margin. Agreement between methods doesn't show that they're right.", "quantities": [{"quantity": "segregation energy, in eV: the guest's lowest form at the boundary less its lowest in the bulk, so negative where it's bound", "methods_and_checks": ["r²SCAN relaxations, from a learned potential's search, with the other methods as single points on those structures, scaled to their own lattices. They're at 0 K, with one guest in a small periodic cell. In our tests on 14 cases in metals, twice the area moved the lowest segregation energy by 0.04 eV on average (6% of the mean size, and at most 0.20 eV), and the change in the work of separation by 0.05 eV on average (5% of the mean size, and at most 0.39 eV). Harder searches on other potentials found a form over 0.05 eV lower, in the bulk or at the boundary, in none of 40 random cases, and on the faces in 1 of 40. This sort missed its lab check, of segregation energies in metals. Differences between guests' enthalpies in one metal were off by 0.43 eV, or 139% of their measured size. The median of three of our higher-energy boundaries stood for a polycrystal. Ours is the lowest site's energy at 0 K, while a measurement is made hot, and averages over many sites."], "members": [{"member": "Σ3 (112)[1-10] symmetric tilt boundary", "r²SCAN": -0.43, "PBEsol": -0.42, "RPBE": -0.41}, {"member": "Σ3 (110) twist boundary", "r²SCAN": -0.42, "PBEsol": -0.4, "RPBE": -0.39}, {"member": "Σ5 (310)[001] symmetric tilt boundary", "r²SCAN": -0.68, "PBEsol": -0.66, "RPBE": -0.65}, {"member": "Σ13 (431)[-111] symmetric tilt boundary", "r²SCAN": -0.9, "PBEsol": -0.83, "RPBE": -0.81}, {"member": "Σ11 (332)[1-10] symmetric tilt boundary", "r²SCAN": -1.33, "PBEsol": -1.25, "RPBE": -1.2}, {"member": "Σ13 (510)[001] symmetric tilt boundary", "r²SCAN": -0.91, "PBEsol": -0.82, "RPBE": -0.81}, {"member": "Σ7 (321)[-111] symmetric tilt boundary", "r²SCAN": -0.98, "PBEsol": -0.93, "RPBE": -0.9}, {"member": "Σ3 (111)[1-10] symmetric tilt boundary", "r²SCAN": -1.18, "PBEsol": -1.12, "RPBE": -1.08}, {"member": "Σ11 (113)[1-10] symmetric tilt boundary", "r²SCAN": -1.11, "PBEsol": -1.01, "RPBE": -1.0}, {"member": "Σ17 (530)[001] symmetric tilt boundary", "r²SCAN": -1.11, "PBEsol": -1.03, "RPBE": -1.02}, {"member": "Σ9 (114)[1-10] symmetric tilt boundary", "r²SCAN": -1.17, "PBEsol": -1.11, "RPBE": -1.06}, {"member": "Σ19 (116)[1-10] symmetric tilt boundary", "r²SCAN": -1.25, "PBEsol": -1.23, "RPBE": -1.2}, {"member": "Σ5 (210)[001] symmetric tilt boundary", "r²SCAN": -0.97, "PBEsol": -0.92, "RPBE": -0.9}, {"member": "Σ9 (221)[1-10] symmetric tilt boundary", "r²SCAN": -1.43, "PBEsol": -1.34, "RPBE": -1.31}, {"member": "Σ5 (001) twist boundary", "r²SCAN": -1.13, "PBEsol": -1.09, "RPBE": -1.06}], "agreement": {"margin": 0.05, "all methods": {"on_each_member's_sign": {"agree": 15, "disagree": 0}, "on_each_pair's_order": {"agree": 94, "disagree": 0, "too_close_to_tell": 11}}, "PBEsol against r²SCAN": {"on_each_member's_sign": {"agree": 15, "disagree": 0}, "on_each_pair's_order": {"agree": 95, "disagree": 0, "too_close_to_tell": 10}, "mean_difference": 0.056, "mean_absolute_difference_as_percent_of_the_mean_size": 5.6, "mean_absolute_difference_in_changes_between_members_as_percent_of_their_mean_size": 10.2}, "RPBE against r²SCAN": {"on_each_member's_sign": {"agree": 15, "disagree": 0}, "on_each_pair's_order": {"agree": 94, "disagree": 0, "too_close_to_tell": 11}, "mean_difference": 0.08, "mean_absolute_difference_as_percent_of_the_mean_size": 8.0, "mean_absolute_difference_in_changes_between_members_as_percent_of_their_mean_size": 11.9}}}, {"quantity": "change in the ideal work of separation, in eV for each guest, when the boundary is parted into two free faces, with the guest in its lowest form on or just under either face", "methods_and_checks": ["r²SCAN relaxations, from a learned potential's search, with the other methods as single points on those structures, scaled to their own lattices. They're at 0 K, with one guest in a small periodic cell. In our tests on 14 cases in metals, twice the area moved the lowest segregation energy by 0.04 eV on average (6% of the mean size, and at most 0.20 eV), and the change in the work of separation by 0.05 eV on average (5% of the mean size, and at most 0.39 eV). Harder searches on other potentials found a form over 0.05 eV lower, in the bulk or at the boundary, in none of 40 random cases, and on the faces in 1 of 40. This sort passed its lab check, of the sign of a guest's effect on cohesion in metals. Most of those measurements are loose, and the size of the change is unchecked."], "members": [{"member": "Σ3 (112)[1-10] symmetric tilt boundary", "r²SCAN": -0.31, "PBEsol": -0.25, "RPBE": -0.32}, {"member": "Σ3 (110) twist boundary", "r²SCAN": -0.19, "PBEsol": -0.16, "RPBE": -0.21}, {"member": "Σ5 (310)[001] symmetric tilt boundary", "r²SCAN": -0.24, "PBEsol": -0.14, "RPBE": -0.28}, {"member": "Σ13 (431)[-111] symmetric tilt boundary", "r²SCAN": 0.04, "PBEsol": 0.06, "RPBE": -0.02}, {"member": "Σ11 (332)[1-10] symmetric tilt boundary", "r²SCAN": 0.54, "PBEsol": 0.52, "RPBE": 0.42}, {"member": "Σ13 (510)[001] symmetric tilt boundary", "r²SCAN": -0.32, "PBEsol": -0.31, "RPBE": -0.34}, {"member": "Σ7 (321)[-111] symmetric tilt boundary", "r²SCAN": 0.09, "PBEsol": 0.13, "RPBE": 0.04}, {"member": "Σ3 (111)[1-10] symmetric tilt boundary", "r²SCAN": 0.33, "PBEsol": 0.36, "RPBE": 0.24}, {"member": "Σ11 (113)[1-10] symmetric tilt boundary", "r²SCAN": 0.11, "PBEsol": 0.1, "RPBE": 0.03}, {"member": "Σ17 (530)[001] symmetric tilt boundary", "r²SCAN": 0.15, "PBEsol": 0.2, "RPBE": 0.07}, {"member": "Σ9 (114)[1-10] symmetric tilt boundary", "r²SCAN": 0.17, "PBEsol": 0.18, "RPBE": 0.09}, {"member": "Σ19 (116)[1-10] symmetric tilt boundary", "r²SCAN": 0.1, "PBEsol": 0.16, "RPBE": 0.1}, {"member": "Σ5 (210)[001] symmetric tilt boundary", "note": "Relaxed again without the guest, the host of the lowest form on the faces ends in another form, 0.25 eV below the clean parted cell in r²SCAN. The guest's energies there count from that host. If it takes that form only once the guest has gone, they're too high by as much.", "r²SCAN": -0.06, "PBEsol": -0.02, "RPBE": -0.09}, {"member": "Σ9 (221)[1-10] symmetric tilt boundary", "r²SCAN": 0.57, "PBEsol": 0.54, "RPBE": 0.44}, {"member": "Σ5 (001) twist boundary", "note": "The host's moves on the faces count from a stored cell, which moves by up to 0.5 Å with no guest.", "r²SCAN": 0.1, "PBEsol": 0.05, "RPBE": 0.01}], "agreement": {"margin": 0.05, "all methods": {"on_each_member's_sign": {"agree": 10, "disagree": 0, "too_close_to_tell": 5}, "on_each_pair's_order": {"agree": 85, "disagree": 0, "too_close_to_tell": 20}}, "PBEsol against r²SCAN": {"on_each_member's_sign": {"agree": 12, "disagree": 0, "too_close_to_tell": 3}, "on_each_pair's_order": {"agree": 87, "disagree": 0, "too_close_to_tell": 18}, "mean_difference": 0.0227, "mean_absolute_difference_as_percent_of_the_mean_size": 16.9, "mean_absolute_difference_in_changes_between_members_as_percent_of_their_mean_size": 14.6}, "RPBE against r²SCAN": {"on_each_member's_sign": {"agree": 11, "disagree": 0, "too_close_to_tell": 4}, "on_each_pair's_order": {"agree": 85, "disagree": 0, "too_close_to_tell": 20}, "mean_difference": -0.06, "mean_absolute_difference_as_percent_of_the_mean_size": 27.1, "mean_absolute_difference_in_changes_between_members_as_percent_of_their_mean_size": 15.0}}}]}